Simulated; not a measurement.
{"property": "local vibrational modes of a defect", "host": "rhombohedral LaAlO₃", "formula": "LaAlO3", "defect": "N on a site of O paired with a vacancy of La", "symbol": "N_O–v_La", "charge": "+2", "space_group_of_the_host": "R-3c", "series": ["Local modes of N on a site of O paired with another defect, in rhombohedral LaAlO₃", "Local modes of N_O–v_La in rhombohedral LaAlO₃, by charge", "Local modes of N_O–v_La(+2) across hosts"], "method": "Every value is calculated by DFT, and not measured, in the plane-wave PAW program VASP 6.6.1, and is in the meta-GGA r²SCAN unless it's under another method's name. The cell has 80 sites, on the lattice of r²SCAN in our DFT code, with one mean-value k-point, a cutoff of 500 eV and the PAW files Al, La_GW, N_GW_new and O_GW_new. Its charge has a uniform background, and its forces no correction for that. Each run began with a rough one in PBEsol, from neutral atoms, whose mismatch in charge can set off a BRMIX warning there. The form and spin that it starts from were the lowest at this charge in HSE06, in a search of many sites, shapes and spins in our DFT code, on an earlier build, in which this charge is stable for some Fermi levels. That leaves out states whose carrier spreads into the host's bands. Such a search misses a lower form in about 4% of cases. r²SCAN relaxed that start, and moved the light atom (N#1) by ±0.02 Å along three axes. The other force constants began as the perfect supercell's in r²SCAN, with guessed springs for new bonds. Those that a local mode needs were then calculated, by further moves along it, until at least 95% of it lay along calculated moves. That analysis is by our own code. To compare methods, the screened hybrid HSE06 and the GGAs PBEsol and RPBE were each set to relax the defect in that cell, and to move it there along the highest of those modes, up to three (only the highest of a degenerate set), allowing for a small change in their shape. All keep that one lattice. Each method's own would change its values. There is no dispersion term, spin–orbit coupling, temperature or zero-point expansion of the lattice.", "lab_check": "For modes of heavier atoms, r²SCAN passed a check against 45 measured lines in semiconductors, with none in an oxide. It found no mode for one. Its harmonic values of the rest were 2.0% off on average and 9% at worst, and its changes between defects in one host were 8% off, with the right sign in 269 of the 270 that were over 3%. HSE06 was about 2% off, and PBEsol and RPBE 3 to 4% too low. Over both H and heavier atoms, 45 isotope shifts were 4.6% off. Most of the measured lines were read in abstracts, reviews and tables, and no mode in a gap of the host's bands was among them.", "known_error": "In 95 defects in oxides, nitrides and other crystals with wide gaps, a cell of about twice this size changed local modes by 0.5% on average and 2.6% at most, but for one that relaxed otherwise. A 2×2×2 k-mesh changed those of about 120 defects by 0.2% on average and 3% at most. Harder PAW files at 950 eV changed 115 defects' modes by 0.5% on average and 7% at most. Moving every atom changed three defects' by at most 0.2%. A mode near a band's edge can count as local in one cell and not in another, and one can be missed if it's weakly localised, above all in a gap, or if it lies mostly on a displaced neighbour. Under 1,000 cm⁻¹ HSE06's values, which come from its forces, are now and then rough. ", "definitions": "A local mode here lies outside the perfect crystal's phonon bands (over 1% above their top, or in a gap and 2.5% clear of them), and has at least 30% of its kinetic energy on the light atoms and their neighbours. The defect's other atoms may have modes of their own, which are given apart, and only where they were calculated and lie over 2% above the bands. The point group is that of the atoms within about 3 Å of the defect, to 0.05 Å. Modes that it makes degenerate are given as one, at their mean, since the cell's shape and its k-points can split them, and can lower the point group too. Wavenumbers are harmonic unless they're called anharmonic, and are for each element's commonest isotope. Whether a mode shows in infrared absorption or Raman scattering isn't calculated. A light atom's force constants and own wavenumbers are with every other atom held, along its three principal axes, and aren't lines of a spectrum. Its quartiles are those of the wavenumbers among which its kinetic energy along that axis is shared once all atoms move. Inside the host's bands these are rough, since they rest mostly on the perfect crystal's force constants, and are no sharp lines. A small v is a vacancy.", "notes": ["In the search r²SCAN preferred a somewhat different structure, so in r²SCAN this one may be metastable.", "The partly guessed force constants suggest a further mode above the host's bands, on the defect's other atoms. It wasn't calculated, and may be false."], "structure_in_r²SCAN": {"shape": "One N lies between the sites, with 2 O at 1.29 Å and 1 La at 2.94 Å. A 12-fold site of La is empty, 1.15 Å from the N. A 6-fold site of O is empty, 3.15 Å from the N. The two empty sites are 2.52 Å apart.", "point_group": "C1", "atoms_Å": {"N#1": "0.000 0.000 0.000", "O#2": "-1.142 -0.046 0.588", "O#3": "-0.098 -0.749 -1.046", "La#4": "-1.741 1.722 -1.629"}, "largest_force_left_eV/Å": 0.004}, "electrons_in_r²SCAN": {"net_spin_μB": 0, "least_gap_within_one_spin_at_the_k_point_eV": 1.34, "energies_of_other_net_spins_above_it_unrelaxed_eV": {"2 μB": 1.7}}, "top_of_the_host's_phonon_bands_in_r²SCAN": "767 cm⁻¹, from the force constants of a perfect cell of 160 sites. Those lack the long-range field of the longest longitudinal optical waves, which may lie higher, or in a gap. Without that field a gap among the optical bands can also close, and a mode in it then isn't listed.", "local_modes": [{"r²SCAN_wavenumber_cm⁻¹": 1195, "degeneracy": 1, "lies": "56% above the host's phonon bands", "shares_of_its_kinetic_energy": {"N#1": 0.56, "O#2": 0.25, "O#3": 0.18}, "moves_for_a_longest_of_1": {"N#1": "0.84 0.50 0.23", "O#2": "-0.57 -0.11 0.23", "O#3": "-0.13 -0.35 -0.39"}, "changes_of_bonds_with_those_moves": {"N#1–O#2": 1.27, "N#1–O#3": 1.07, "N#1–La#4": 0.33}, "direction_of_N#1's_move": "77° from the c axis", "isotopes_in_r²SCAN": [{"change": "¹⁵N in place of ¹⁴N at N#1", "wavenumber_cm⁻¹": 1173, "shift_cm⁻¹": -22.0}], "by_method_cm⁻¹": {"r²SCAN": 1195, "HSE06": 1342, "PBEsol": 1161, "RPBE": 1130, "r²SCAN on a shifted 2×2×2 k-mesh": 1203}, "methods'_range_as_%_of_their_mean": 17.6}, {"r²SCAN_wavenumber_cm⁻¹": 1099, "degeneracy": 1, "lies": "43% above the host's phonon bands", "motion": "N#1 moves to and fro between O#2 and O#3, lengthening one distance as it shortens the other: an asymmetric stretch.", "shares_of_its_kinetic_energy": {"N#1": 0.61, "O#3": 0.2, "O#2": 0.15}, "moves_for_a_longest_of_1": {"N#1": "-0.44 0.38 0.81", "O#2": "0.38 -0.01 -0.27", "O#3": "-0.01 -0.32 -0.42"}, "changes_of_bonds_with_those_moves": {"N#1–O#2": -1.22, "N#1–O#3": 1.37}, "direction_of_N#1's_move": "36° from the c axis", "isotopes_in_r²SCAN": [{"change": "¹⁵N in place of ¹⁴N at N#1", "wavenumber_cm⁻¹": 1076, "shift_cm⁻¹": -22.5}], "by_method_cm⁻¹": {"r²SCAN": 1099, "HSE06": 1239, "PBEsol": 1082, "RPBE": 1030, "r²SCAN on a shifted 2×2×2 k-mesh": 1106}, "methods'_range_as_%_of_their_mean": 18.7}, {"r²SCAN_wavenumber_cm⁻¹": 891, "degeneracy": 1, "lies": "16% above the host's phonon bands", "shares_of_its_kinetic_energy": {"O#3": 0.43, "O#2": 0.43, "N#1": 0.12}, "moves_for_a_longest_of_1": {"N#1": "-0.45 -0.32 -0.11", "O#2": "-0.25 0.48 0.83", "O#3": "0.71 -0.17 -0.69"}, "changes_of_bonds_with_those_moves": {"N#1–O#2": 0.22, "N#1–O#3": 0.29, "N#1–La#4": -0.15}, "isotopes_in_r²SCAN": [{"change": "¹⁵N in place of ¹⁴N at N#1", "wavenumber_cm⁻¹": 887, "shift_cm⁻¹": -3.9}], "by_method_cm⁻¹": {"r²SCAN": 891, "HSE06": 920, "PBEsol": 857, "RPBE": 855, "r²SCAN on a shifted 2×2×2 k-mesh": 889}, "methods'_range_as_%_of_their_mean": 7.4}], "light_atoms_in_r²SCAN": [{"atom": "N#1", "neighbours_Å": {"O#2": 1.285, "O#3": 1.29, "La#4": 2.941}, "principal_axes": [{"axis": "-0.81 -0.53 -0.26", "force_constant_eV/Å²": 47.5, "own_wavenumber_cm⁻¹": 960, "quartiles_cm⁻¹": [330, 1190, 1190]}, {"axis": "-0.48 0.35 0.80", "force_constant_eV/Å²": 39.3, "own_wavenumber_cm⁻¹": 873, "quartiles_cm⁻¹": [170, 1100, 1100]}, {"axis": "-0.33 0.78 -0.54", "force_constant_eV/Å²": 7.57, "own_wavenumber_cm⁻¹": 383, "quartiles_cm⁻¹": [310, 390, 440]}]}], "bonds_by_method_Å": {"mean from N#1 to O#2 and O#3": {"r²SCAN": 1.288, "HSE06": 1.263, "PBEsol": 1.296, "RPBE": 1.307, "r²SCAN on a shifted 2×2×2 k-mesh": 1.286}}, "host_crystal": {"primitive_cell_Å": ["-2.6844 1.5498 4.3704", "-2.6844 -1.5498 -4.3704", "0.0000 -3.0997 4.3704"], "supercell_matrices": {"80 sites": [[0, 0, 2], [2, 0, 0], [0, 2, 0]]}}, "run_times": ["r²SCAN relaxation, force constants and local modes, in VASP, in the small cell (79 atoms): 4,775 s on 16 vCPUs (Intel Xeon).", "HSE06 relaxation and displacements, in VASP, in the small cell (79 atoms): 4,345 s on 32 vCPUs (AMD EPYC).", "PBEsol relaxation and displacements, in VASP, in the small cell (79 atoms): 1,392 s on 16 vCPUs (AMD EPYC).", "RPBE relaxation and displacements, in VASP, in the small cell (79 atoms): 1,808 s on 16 vCPUs (AMD EPYC).", "r²SCAN relaxation and displacements, in VASP, in the small cell, on a 2×2×2 k-mesh, begun again by direct minimisation as density mixing had failed (79 atoms): 23,653 s on 16 vCPUs (AMD EPYC).", "r²SCAN single point at another spin, in VASP, in the small cell (79 atoms): 423 s on 16 vCPUs (AMD EPYC)."]}